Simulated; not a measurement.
{"formula": "SrAc2S4", "space_group": "I-42d", "property": "band gap", "method": {"name": "HSE06, without phonons or spin–orbit coupling, but for the values that name the coupling", "program": "dft", "known_error": "In our tests on 150 semiconductors to which it gave 1 to 4 eV, HSE06 missed the measured gap by 0.3 eV on average, and was up to about 1 eV too narrow in ionic ones."}, "notes": ["The change that spin–orbit coupling makes to the gap is from HSE06 made self-consistent with it.", "In our tests on 16 gaps under 4 eV, HSE06 with the coupling was 0.2 eV narrower than measured on average, and it can be 1 eV narrower in an ionic crystal.", "Coordinates of k are in the reciprocal axes of the conventional cell."], "values": {"band_gap_eV": 3.38, "gap_type": "indirect", "valence_top_at": "zone-boundary point k = (1, 0, 0)", "conduction_bottom_at": "Γ", "least_direct_gap_eV": 3.44, "least_direct_gap_at": "Γ", "band_gap_with_spin_orbit_eV": 3.32, "gap_type_with_spin_orbit": "direct, or nearly so", "least_direct_gap_with_spin_orbit_eV": 3.32}, "structure": {"cell": {"a": 8.993, "c": 8.989}, "sites": [["Sr", "4a", 0, 0, 0], ["Ac", "8d", 0.3693, 0.25, 0.125], ["S", "16e", 0.0747, 0.176, 0.3027]], "relaxed_in": "r²SCAN+rVV10", "starting_structure": "a guess, made by putting other elements into another crystal's structure, and relaxing or resizing it with learned potentials"}, "ground_state": {"method": "r²SCAN+rVV10", "program": "dft", "energy_above_hull_meV_per_atom": 0, "band_gap_eV": 2.86, "band_gap_with_spin_orbit_eV": 2.82, "magnetic_order": "none"}, "run_times": {"this_property": ["HSE06 single point with band energies (14 atoms, 3×3×3 k-mesh, bands at 3 k-points): 32 s on 32 vCPUs (Intel Xeon).", "HSE06 single point (14 atoms, 16 k-points): 32 s on 16 vCPUs (Intel Xeon).", "HSE06+SOC single point (14 atoms, 16 k-points): 7.5 min on 32 vCPUs (Intel Xeon).", "Together these used 4.5 vCPU-hours."]}}